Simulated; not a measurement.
{"reaction": "MoO2Br2 + HN(CH3)2 → MoO2(N(CH3)2)Br + HBr", "what": "Protolysis in the gas: the N(CH3)2 of HN(CH3)2 takes the place of Br on Mo, and that leaves with its H.", "about": "One reaction of two uncharged molecules in the gas. The first is a precursor for atomic layer or chemical vapour deposition, a fragment of one or the product of its earlier exchanges, and the other a co-reactant, etchant, by-product or radical that it may meet. Such reactions run where doses overlap, and are only analogues of those on a surface. The reaction was listed by rule, so the same pair may react faster in another way, and its molecules may never have been made. Each is taken as a monomer, though some, such as BH3 and many of Al's, dimerise. Formulas show which atoms are joined, and no multiple bonds.", "method": {"program": "PySCF 2.15.1, in Gaussian basis sets with density fitting. Elements beyond Kr have scalar-relativistic core potentials, and lighter ones no relativity.", "search": "The learned potential OrbMol-v2 searched each molecule's shapes, conformers and spins. It sought the path from random guesses with the bonds half made, and by drawing the free molecules together, and followed each saddle down on both sides. Isomers of one complex are taken to interconvert freely.", "structures": "The lowest few forms of each molecule and the lowest path's saddles were relaxed in ωB97X-D3(BJ), in def2-TZVP with def2-SVP on C and H. So were that path's intermediates, and the reactants' complex and the deepest one where the potential binds them by over 34 kJ/mol, in one whole spin. That functional also gave the harmonic vibrations (by finite differences), the dipoles, the Mayer bond orders and the Hirshfeld charges, whose free atoms are spherical, spin-restricted Hartree–Fock ones.", "energies": "Single points on those structures in def2-TZVPD, with no counterpoise correction. ωB97M-V is the main method, and each molecule has the spin that is lowest in it. Open shells are unrestricted, and so is a singlet saddle, pair's complex or molecule with a partly filled d shell, where ωB97X-D3(BJ) finds that lower. Those states were tested for stability only in that functional, from which the others start. The d⁰ molecules of Cr, Ru and Os were tested too, unless a doubt says otherwise, but are taken as open shells only where all four functionals prefer that by 8 kJ/mol or more, since exact exchange favours it. Other singlet molecules are restricted and untested. r²SCAN has no exact exchange, and usually puts barriers too low. Spin–orbit coupling is left out, but for the levels of free O, OH and halogen atoms, which are from separate first-order PBE0 runs in our DFT code.", "CCSD(T)": "On restricted Hartree–Fock orbitals with a frozen core, in def2-TZVPP, plus MP2's change on going to def2-QZVPP. It isn't extrapolated to a complete basis. Transition metals' outer s and p shells, and the d shells of Ga to Br and In to I, are correlated in these valence bases with no counterpoise correction, which overbinds their saddles and complexes (by up to 26 kJ/mol, or 39%, in a few tests in MP2).", "thermal_terms": "Ideal gases at 1 bar, of rigid rotors with unscaled harmonic vibrations, each in one conformer. The entropy of modes under about 100 cm⁻¹ is damped by Grimme's formula. All the methods share these terms.", "rates": "Transition-state theory from the free reactants over each saddle, with Eckart's tunnelling. That is in series with their meeting, as hard spheres 5 Å across, and with the products' parting, by detailed balance with such a meeting (or for a single product, with its falling apart at kT/h). They're forward rates, in the limit of high pressure, with any complex in a steady state. An error of 10 kJ/mol changes one eightfold at 300 °C. The shared entropies' error can be tenfold too, and isn't in the spread."}, "known_errors": ["Against measurements on small molecules, ωB97M-V missed three of our five marks. Its reaction enthalpies are off by 7 kJ/mol on average (8%) in 27 cases with no transition metal, which passed, and by 20 (24%) in 14 with one, which missed. Its 16 rates of abstraction are off threefold on average, which passed. Its 12 other rates are off twentyfold, and their changes between like cases by 106%, which missed. The worst are its only two of transition metals: Ti(NMe2)4 with NH3 is ten million times too slow, for no known reason, and Fe(CO)4 with H2, which changes spin, 20,000 times too fast. Its 20 activation energies are off by 7 kJ/mol (42%), which missed. In that order CCSD(T), which lacks that Ti case, is off by 6%, 16%, elevenfold, eightfold and 21%. Four more cases have no calculated rate. Nearly all the rates are of silanes and germanes, and none is of Mo, W, Ru, Rh or Ir, nor of an exchange between centres, a silylation, an addition to an oxo or a transfer of O.", "In 47 random cases with a rate, most of them small, a separate search from other random starts gave one over ten times higher in 1 (2%), by 300,000 times, and over ten times lower in 2.", "DFT refines only the potential's lowest saddle for a stage, unless that fails. "], "molecules": {"MoO2Br2": {"spin": "singlet", "reacting_bonds": ["Mo–Br 2.38 Å, order 1.03"], "charges_e": ["Mo +0.83"], "dipole_D": 1.25, "symmetry_number": 2}, "HN(CH3)2": {"spin": "singlet", "reacting_bonds": ["H–N 1.01 Å, order 0.98"], "dipole_D": 1.07, "symmetry_number": 1}, "MoO2(N(CH3)2)Br": {"spin": "singlet", "reacting_bonds": ["Mo–N 1.89 Å, order 1.06"], "charges_e": ["Mo +0.85"], "dipole_D": 5.0, "symmetry_number": 1}, "HBr": {"spin": "singlet", "reacting_bonds": ["H–Br 1.42 Å, order 0.99"], "dipole_D": 0.95, "symmetry_number": 1}}, "reaction_enthalpy_at_298_K_kJ_mol": {"ωB97M-V": 10.9, "PW6B95-D3(BJ)": 15.6, "PBE0-D3(BJ)": 13.1, "r²SCAN-D4": 12.6, "CCSD(T)": 10.5, "range": "5.1 kJ/mol, 41% of their mean size", "signs": "agree"}, "of_which_zero_point_kJ_mol": -13.1, "reaction_entropy_at_298_K_J_mol_K": -17.9, "ωB97M-V_reaction_free_energy_at_1_bar_kJ_mol": {"100 °C": 17.8, "200 °C": 19.8, "300 °C": 21.6, "400 °C": 23.4}, "paths": [{"whole_spin": "singlet", "tries": 128, "path": "The lowest found. A lower one may exist.", "stages": [{"imaginary_mode_cm-1": "658i", "enthalpy_over_the_free_reactants_at_298_K_kJ_mol": {"ωB97M-V": 37.5, "PW6B95-D3(BJ)": 42.2, "PBE0-D3(BJ)": 25.9, "r²SCAN-D4": 21.7, "CCSD(T)": 34.8, "range": "20.5 kJ/mol, 63% of their mean size", "signs": "agree"}, "of_which_zero_point_kJ_mol": -12.6, "entropy_at_298_K_J_mol_K": -160.0, "parting": ["Mo–Br 3.55 Å, order 0.16", "H–N 1.38 Å, order 0.27"], "forming": ["Mo–N 1.99 Å, order 0.79", "H–Br 1.61 Å, order 0.70"], "charge_on_the_first_reactants_atoms_e": -0.18, "structure_Å": "Mo 0.00 0.00 0.00; Br -1.47 1.81 -0.53; Br -2.98 -1.76 -0.76; O -0.18 -0.59 1.54; O 1.56 0.57 -0.12; C 0.45 -2.85 -0.86; H 0.02 -3.12 0.11; H 0.15 -3.61 -1.61; H 1.55 -2.84 -0.79; N -0.06 -1.53 -1.27; H -1.43 -1.68 -1.18; C 0.34 -1.13 -2.63; H -0.09 -1.82 -3.36; H 1.44 -1.12 -2.72; H -0.04 -0.12 -2.85"}], "lowest_complexes_found": [{"what": "the reactants' complex", "enthalpy_over_the_free_reactants_at_298_K_kJ_mol": {"ωB97M-V": -90.2, "PW6B95-D3(BJ)": -84.0, "PBE0-D3(BJ)": -87.0, "r²SCAN-D4": -85.2, "range": "6.2 kJ/mol, 7% of their mean size", "signs": "agree"}, "entropy_at_298_K_J_mol_K": -175.7, "parting": ["Mo–Br 2.50 Å, order 0.90", "H–N 1.02 Å, order 0.94"], "forming": ["Mo–N 2.29 Å, order 0.45", "H–Br 2.68 Å, order 0.00"], "charge_on_the_first_reactants_atoms_e": -0.26}]}], "rates": {"°C": [100, 200, 300, 400], "log10_rate_constant_cm3_per_molecule_and_s": {"ωB97M-V": [-20.0, -18.9, -18.1, -17.5], "PW6B95-D3(BJ)": [-20.7, -19.4, -18.5, -17.8], "PBE0-D3(BJ)": [-18.4, -17.6, -17.0, -16.6], "r²SCAN-D4": [-17.8, -17.1, -16.6, -16.2], "CCSD(T)": [-19.6, -18.6, -17.8, -17.3], "range": [2.9, 2.3, 1.9, 1.6]}, "ωB97M-V_log10_chance_per_collision": [-10.6, -9.5, -8.7, -8.2], "ωB97M-V_limited_at_300_°C_by": "a saddle", "ωB97M-V_tunnelling_factor_at_the_highest_saddle": [1.3, 1.2, 1.1, 1.1]}, "run_times": ["search over shapes, conformers and spins, with the learned potential OrbMol-v2, 4 runs (2 to 13 atoms): 14 to 45 s each on 4 vCPUs (AMD EPYC).", "ωB97X-D3(BJ) relaxations and vibrations, and single points in four functionals, in PySCF, 2 runs (5 to 13 atoms): 280 to 572 s each on 8 vCPUs (AMD EPYC).", "ωB97X-D3(BJ) relaxations and vibrations, and single points in four functionals, in PySCF, 2 runs (2 to 10 atoms): 10 to 95 s each on 4 vCPUs (AMD EPYC).", "search for a reaction's path, with the learned potential OrbMol-v2, 2 runs (15 atoms): 217 to 450 s each on 16 vCPUs (AMD EPYC, Intel Xeon).", "ωB97X-D3(BJ) saddle search and vibrations, and single points in four functionals, in PySCF (15 atoms): 1,632 s on 8 vCPUs (AMD EPYC).", "ωB97X-D3(BJ) relaxation of a complex, its vibrations, and single points in four functionals, in PySCF (15 atoms): 1,947 s on 8 vCPUs (AMD EPYC).", "CCSD(T) in a triple-zeta basis, and MP2 in that and a quadruple-zeta one, in PySCF, 2 runs (13 to 15 atoms): 1,338 to 6,628 s each on 32 vCPUs (AMD EPYC).", "CCSD(T) in a triple-zeta basis, and MP2 in that and a quadruple-zeta one, in PySCF (5 atoms): 796 s on 8 vCPUs (AMD EPYC).", "CCSD(T) in a triple-zeta basis, and MP2 in that and a quadruple-zeta one, in PySCF, 2 runs (2 to 10 atoms): 6 to 91 s each on 4 vCPUs (AMD EPYC)."]}